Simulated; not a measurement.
{"formula": "Fr2Ag2ZrSe4", "space_group": "C222", "property": "lattice thermal conductivity", "of": {"temperature_K": 300}, "method": {"name": "the phonons' Boltzmann equation with three-phonon, four-phonon and isotope scattering, and wave-like tunnelling between branches, on forces from r²SCAN+rVV10", "program": "The DFT code, phono3py 4.13 and FourPhonon 1.3, with our own scripts for the force constants", "known_error": "In our test of r²SCAN near 300 K on 44 crystals that are bonded in three dimensions, it lay typically 13% above single crystals' measured values and 50% above polycrystals', and one in ten was off by a factor of 2."}, "notes": ["The crystal is taken as perfectly ordered, and any mixing of its elements on one kind of site, as in a solid solution, would usually lower the conductivity, and greatly if their masses differ widely.", "The conductivity is a mean over directions, for the perfect lattice as it is at 0 K, whether or not that survives to this temperature.", "The force constants were fitted to the forces in 158 randomly displaced supercells, with Born charges found by perturbation theory with r²SCAN.", "The strongest bonds set the cubic forces' share, which says little of a loosely held atom.", "The carriers' medians are weighted by the heat that each mode carries, and that of the free path needn't be the product of the other two. These medians follow whichever modes still carry the heat, so more scattering can raise them.", "Branches are counted from the lowest at each wavevector.", "The phonons' mesh has 1,210 wavevectors, and a listed mode's share of the heat is that of all its equivalent wavevectors together. The modes nearest Γ also stand for the longer waves that the mesh misses, so their shares, and those of the lowest frequencies, depend on the mesh. The four-phonon rates are sampled at random, so the lifetime and share of a mode that is scattered mostly that way can be far off.", "Tunnelling between branches is in the conductivity, and is left out of the shares of the heat and of the medians.", "An element's sites are numbered in the order in which the structure lists them.", "Fr is taken as one isotope, and the defects that radioactive decay leaves in a real crystal, which lower its conductivity, are left out.", "Wavevectors q are in the reciprocal axes of the conventional cell.", "The vibrations are calculated without spin–orbit coupling, which can shift them with such heavy atoms.", "The remaining notes are on the crystal's structure and ground state.", "Nearly all the compounds of Fr from which the hull is built are copies of like elements' compounds, so a missing competing phase is likelier than usual.", "r²SCAN+rVV10 puts Cu's and Ag's filled d levels too high, so such a compound's gap is typically 0.6 to 1.1 eV too narrow, and can close."], "structure": {"cell": {"a": 6.303, "b": 14.521, "c": 6.296}, "sites": [["Fr", "4k", 0.25, 0.25, 0.2694], ["Ag", "2a", 0, 0, 0], ["Ag", "2c", 0.5, 0, 0.5], ["Zr", "2b", 0, 0.5, 0], ["Se", "8l", 0.2335, 0.3976, 0.7683]], "relaxed_in": "r²SCAN+rVV10", "starting_structure": "a guess, made by putting other elements into another crystal's structure, with its cell estimated from like compounds, by learned potentials and a fit to DFT's volumes"}, "values": {"conductivity_W_per_m_K": 0.7, "conductivity_by_axis_W_per_m_K": {"a": 0.75, "b": 0.55, "c": 0.8}, "isotopically_pure_conductivity_W_per_m_K": 0.7, "conductivity_in_100_nm_grains_W_per_m_K": 0.56, "conductivity_by_axis_within_one_100_nm_grain_W_per_m_K": {"a": 0.62, "b": 0.41, "c": 0.66}, "frequency_below_which_heat_is_carried_in_100_nm_grains_cm-1": {"50%": 29, "90%": 84}, "percent_of_heat_by_the_lowest_three_branches_in_100_nm_grains": 56, "lattice_thermal_diffusivity_mm2_per_s": 0.56, "isochoric_heat_capacity_MJ_per_m3_K": 1.25, "heat_carriers": {"median_free_path_nm": 14, "median_speed_km_per_s": 1.3, "median_lifetime_ps": 11, "percent_of_heat_capacity_that_carries_half_the_heat": 1.2}, "frequency_below_which_heat_is_carried_cm-1": {"50%": 25, "90%": 78}, "percent_of_heat_by_frequency_cm-1": {"0 to 10": 8, "10 to 20": 29, "20 to 30": 24, "30 to 40": 8, "40 to 50": 6, "50 to 60": 4, "60 to 70": 5, "70 to 80": 7, "80 to 90": 3, "90 to 100": 3, "over 100": 2}, "percent_of_heat_by_branch": {"1": 24, "2": 17, "3": 23, "4": 4, "5": 3, "6": 1, "7 to 27": 28}, "modes_that_carry_the_most_heat": [{"branch": 3, "at": "q = (0, 1/5, 0)", "equivalent_wavevectors": 2, "frequency_cm-1": 11, "speed_km_per_s": 2.4, "lifetime_ps": 94, "percent_of_heat": 3.5}, {"branch": 3, "at": "q = (1/11, 0, 1/11)", "equivalent_wavevectors": 4, "frequency_cm-1": 18, "speed_km_per_s": 2.5, "lifetime_ps": 31, "percent_of_heat": 2.4}, {"branch": 3, "at": "q = (1/11, 0, 0)", "equivalent_wavevectors": 2, "frequency_cm-1": 14, "speed_km_per_s": 2.8, "lifetime_ps": 41, "percent_of_heat": 2.2}, {"branch": 3, "at": "q = (0, 0, 1/11)", "equivalent_wavevectors": 2, "frequency_cm-1": 14, "speed_km_per_s": 2.9, "lifetime_ps": 38, "percent_of_heat": 2.2}, {"branch": 3, "at": "q = (1/11, 1/5, 1/11)", "equivalent_wavevectors": 8, "frequency_cm-1": 22, "speed_km_per_s": 2.4, "lifetime_ps": 17, "percent_of_heat": 2.1}, {"branch": 1, "at": "q = (0, 1/5, 1/11)", "equivalent_wavevectors": 4, "frequency_cm-1": 9, "speed_km_per_s": 1.4, "lifetime_ps": 91, "percent_of_heat": 2.0}, {"branch": 1, "at": "q = (1/11, 1/5, 1/11)", "equivalent_wavevectors": 8, "frequency_cm-1": 11, "speed_km_per_s": 1.3, "lifetime_ps": 49, "percent_of_heat": 1.9}, {"branch": 3, "at": "q = (1/11, 1/5, 0)", "equivalent_wavevectors": 4, "frequency_cm-1": 18, "speed_km_per_s": 2.5, "lifetime_ps": 20, "percent_of_heat": 1.5}], "heat_capacity_weighted_anharmonic_linewidth_percent_of_frequency": 3.6, "cubic_forces_at_classical_thermal_displacements_percent_of_harmonic": 21, "four_phonon_percent_of_heat_carrying_phonons_scattering": 17, "tunnelling_percent_of_conductivity": 9}, "ground_state": {"method": "r²SCAN+rVV10", "program": "dft", "energy_above_hull_meV_per_atom": 0, "magnetic_order": "none"}, "notes_on_the_results": {"notes": ["The conductivity would be 23% higher without four-phonon scattering, and unchanged in the relaxation-time approximation.", "Our own correction for the longest sound waves, which phono3py's mesh samples poorly, gives 10% of the conductivity.", "The grains' walls are taken to scatter every phonon. The conductivity in grains includes 0.07 W/(m K) of tunnelling, which was calculated again with the walls' scattering added to the modes' widths. The values by axis within one grain include tunnelling.", "Tunnelling isn't calculated again for the mean values without four-phonon scattering and with one isotope of each element, but is held at 0.07 W/(m K).", "By the fitted force constants, the lowest optical mode at Γ is 30 cm⁻¹, with 77% of its kinetic energy on Fr and 14% on Ag (13% on Ag2); and the lowest mode of the waves that double the cell, at q = (0, 0, 1/2), is 25 cm⁻¹, moving the atoms mostly along a, with 52% of its kinetic energy on Fr and 32% on Se. Under 40 cm⁻¹ the fit can be off by tens of cm⁻¹, and can hide a weak instability. A mode can be low because its atoms are heavy, so these shares needn't show which atom is held most loosely.", "A separate calculation of its harmonic spectrum, by frozen waves, found no imaginary mode at its own wavevectors."]}, "run_times": {"this_property": ["Drawing of randomly displaced supercells: 1 s on 4 vCPUs (AMD EPYC).", "r²SCAN+rVV10 single point, 150 runs: from 31 s (27 atoms, 2×2×2 k-mesh) to 5.7 min (45 atoms, 9 k-points) on 16 vCPUs, summing to 3.9 h.", "r²SCAN+rVV10 single point, 12 runs (27 atoms, 6 k-points): 2.5 to 3.8 min each on 4 vCPUs (Intel Xeon), summing to 36 min.", "r²SCAN DFPT permittivity and Born charges with their ground state (9 atoms, 75 k-points, 768-point k-mesh for the field's response in a reduced basis): 10 min on 16 vCPUs (Intel Xeon).", "phono3py and FourPhonon, phonon Boltzmann transport with three-phonon scattering and randomly sampled four-phonon processes, after a fit of force constants to given forces (9 atoms, 1,210 three-phonon q-points): 4.3 min on 16 vCPUs (AMD EPYC).", "Together these used 69 vCPU-hours."]}}